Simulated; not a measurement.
{"subject": "a clean grain boundary", "material": "RuAl (CsCl type)", "boundary": "Σ57 (227)[1-10] symmetric tilt boundary", "method": "Plane-wave PAW DFT in our DFT code, at 0 K, without vibrations or spin–orbit coupling. The cell is a periodic bicrystal of 128 atoms, with two equivalent boundaries about 13 Å apart. r²SCAN relaxed its atoms (to 0.01 eV/Å, from a shaken start in place of the program's test for saddles) and its third vector, with the other two held at r²SCAN's bulk lattice. The boundary's energy is the bicrystal's excess over the perfect crystal, on the same k-points in the plane. The work of separation is the energy to part one boundary into two faces in the same repeat, so it has no plastic work and no larger reconstruction. The faces are as the cut leaves them, and may keep part of the boundary. r²SCAN relaxed the faces on a coarser mesh, and their energy is on the bicrystal's. The values in PBEsol and RPBE are single points on r²SCAN's structures, scaled evenly to each method's own bulk volume. The bicrystal's mesh has 56 k-points, a Gaussian smearing of 0.15 eV is extrapolated to none, and the smooth cutoff's middle is 450 eV in r²SCAN, 450 eV in PBEsol and 450 eV in RPBE. The search for lower electronic states was on for these energies.", "search": "Potentials only proposed the structures. 6,099 trials, many with annealing, varied the grains' slide and the boundary's number of atoms, in one coincidence cell alone, at the crystal's own composition. Most ran on the learned potential NEP89, and the learned potential PET-MAD ranked the best. The first two searches, which were independent, ended on the same energy. r²SCAN relaxed 5 candidates, and this is the lowest that ended soundly, or the simplest within 0.003 J/m² plus 0.7% of it. The cut is the weakest that the potential found among 99 flat and wavy ones, with the two weakest compared in r²SCAN.", "lab_check": "Our energies of conducting compounds' boundaries have no lab check, as we found no usable measurement.", "our_tests": "These are of samples from all our crystals. Of 62 boundaries searched again, about three times as long and from other seeds, 4 fell by 3 to 5% in energy and no other by over 1%. In 30, grains 1.7 times as thick changed the energy by 1.3% on average (at most 6.5%), and the excess volume by 0.03 Å (10% of its mean). Relaxing 13 again, with no symmetry and the program's own tolerances and test for saddles, left 12 within 0.5%, while one grain of the other transformed. On six, VASP's r²SCAN was within 3% of our DFT code's in the work of separation, and in the energy within 4%, or 0.003 J/m² for a twin of 0.02.", "doubts": ["Its work of separation is an upper bound, as a larger repeat or a further search may find a weaker cut."], "geometry": {"relation": "The upper grain is the lower one turned by 180° about the boundary's normal.", "disorientation_deg": 44.0, "lower_grain's_directions": {"x": "[1-10]", "y": "[77-4]"}, "r²SCAN_lattice_constants_A": [2.983, 2.983, 2.983], "in_series": ["symmetric tilt about [1-10], at 44.0° (the tilt angle, which is 0° on (001))"]}, "boundary_energy_J_m2": {"r²SCAN": 1.842, "PBEsol": 1.841, "RPBE": 1.633}, "work_of_separation_J_m2": {"r²SCAN": 3.64, "PBEsol": 3.98, "RPBE": 3.16}, "agreement": "The methods agree on the sign of the boundary's energy, and span 11% of r²SCAN's value. The methods agree on the sign of the work of separation, and span 23% of r²SCAN's value.", "r²SCAN_plain_faces": {"about": "r²SCAN relaxed the perfect crystal's slab, 14 Å thick or more and in its smallest repeat, at the flat cut on this plane that the potential found weakest. Where the grains' planes differ, it's the mean of their two slabs. The work to those faces is the work of that cleaving less the boundary's energy.", "work_of_cleaving_the_perfect_crystal_J_m2": 5.49, "work_of_separation_to_those_faces_J_m2": 3.65}, "r²SCAN_form": {"about": "A bond joins unlike atoms within 3.23 Å, so any between like atoms go uncounted. An atom is disturbed if its nearest shells, of twelve or more atoms, lie, as a root mean square, over a tenth of the shortest bond from their places in either grain. A hole's radius is the distance from its middle to the nearest nucleus. Counts are for one boundary.", "excess_volume_A3_per_A2": 0.29, "repeat_in_coincidence_cells": 1, "repeat's_area_A2": 67.2, "the_boundary's_plane_is": "no mirror or glide plane", "disturbed_atoms_per_nm2": 40.2, "net_bonds_missing_per_nm2": 10.4, "bonds_cut_in_separation_per_nm2": 31.3, "shortest_distances_A": {"bicrystal": {"Al–Al": 2.63, "Al–Ru": 2.36, "Ru–Ru": 2.52}, "bulk": {"Al–Al": 2.98, "Al–Ru": 2.58, "Ru–Ru": 2.98}}, "roomiest_hole's_radius_A": {"bicrystal": 2.03, "bulk": 1.67}}, "r²SCAN_sites": {"about": "The 12 most disturbed of the boundary's unlike sites, and then the bulk's.", "columns": ["element", "height_over_the_boundary_A", "in_each_repeat", "bonds", "shortest_bond_A", "mean_bond_A", "voronoi_volume_A3", "bader_charge_e"], "rows": [["Al", 0.65, 1, 7, 2.39, 2.48, 12.4, 2.05], ["Al", -0.85, 1, 7, 2.43, 2.5, 12.8, 2.02], ["Al", 0.79, 1, 7, 2.5, 2.54, 13.9, 1.93], ["Al", -0.79, 1, 7, 2.36, 2.47, 12.1, 2.07], ["Ru", 0.49, 1, 7, 2.47, 2.51, 12.6, -2.35], ["Ru", 0.47, 1, 7, 2.49, 2.55, 13.6, -2.33], ["Ru", -0.66, 1, 8, 2.5, 2.7, 15.0, -1.84], ["Ru", -0.63, 1, 7, 2.48, 2.53, 13.2, -2.45], ["Ru", 0.67, 1, 8, 2.49, 2.74, 15.7, -1.23], ["Ru", 0.81, 1, 8, 2.51, 2.77, 16.6, -1.25], ["Ru", -0.91, 1, 8, 2.5, 2.73, 15.9, -1.31], ["Al", -1.26, 1, 8, 2.58, 2.74, 15.6, 1.82], ["Ru", "bulk", null, 8, 2.58, 2.58, 13.3, -2.12], ["Al", "bulk", null, 8, 2.58, 2.58, 13.3, 2.12]]}, "r²SCAN_structure": {"about": "The relaxed bicrystal, in Cartesian Å. One boundary lies at z = 12.93, and the other at about 0.", "cell": [[4.219, 0.0, 0.0], [-2.109, 15.925, 0.0], [0.0, 0.0, 25.869]], "atoms": ["Ru 1.05 3.39 0.47", "Ru -1.05 10.46 0.49", "Al 1.05 14.96 0.65", "Ru 1.05 12.48 0.67", "Al -1.05 7.97 0.79", "Ru 3.16 5.47 0.81", "Al 1.05 0.93 1.00", "Al 1.05 9.92 1.78", "Al 3.16 2.94 1.86", "Ru -1.05 14.39 1.89", "Ru 1.05 7.41 2.05", "Al -1.05 11.96 2.46", "Al 1.05 4.94 2.53", "Ru 3.16 0.46 2.58", "Ru -1.05 9.35 3.02", "Al 1.05 13.81 3.19", "Ru 1.05 2.38 3.21", "Al 3.16 6.81 3.40", "Ru 1.05 11.34 3.81", "Al -1.05 15.82 3.95", "Ru 3.16 4.35 3.96", "Al 1.05 8.80 4.34", "Ru -1.05 13.31 4.61", "Al 3.16 1.85 4.67", "Ru 1.05 6.30 4.80", "Al -1.05 10.79 5.18", "Ru 1.05 15.25 5.32", "Al 1.05 3.79 5.38", "Ru -1.05 8.24 5.68", "Al 1.05 12.74 5.98", "Ru 1.05 1.28 6.07", "Al 3.16 5.73 6.18", "Ru 1.05 10.22 6.53", "Al -1.05 14.71 6.74", "Ru 3.16 3.24 6.77", "Al 1.05 7.73 7.05", "Ru -1.05 12.19 7.37", "Al 3.16 0.72 7.46", "Ru 1.05 5.21 7.56", "Al -1.05 9.65 7.90", "Ru 1.05 14.14 8.13", "Al 1.05 2.67 8.16", "Ru 3.16 7.16 8.40", "Al 1.05 11.61 8.71", "Ru 1.05 0.16 8.89", "Al 3.16 4.62 8.90", "Ru 1.05 9.14 9.37", "Al -1.05 13.62 9.54", "Ru 3.16 2.12 9.59", "Al 1.05 6.65 9.71", "Ru -1.05 11.04 10.08", "Ru 1.05 4.07 10.25", "Al 1.05 15.49 10.33", "Al -1.05 8.61 10.76", "Ru 1.05 13.01 10.86", "Al 1.05 1.60 10.95", "Ru 3.16 6.11 10.99", "Al 1.05 10.48 11.67", "Al 3.16 3.55 11.72", "Ru -1.05 14.93 12.03", "Al -1.05 12.40 12.09", "Al 1.05 5.48 12.14", "Ru 1.05 7.97 12.27", "Ru 3.16 1.13 12.30", "Ru 1.05 12.53 13.40", "Ru 3.16 5.47 13.43", "Al 1.05 0.96 13.59", "Ru 1.05 3.45 13.61", "Al 3.16 7.95 13.73", "Ru -1.05 10.46 13.75", "Al 1.05 14.99 13.93", "Al 1.05 6.00 14.72", "Al -1.05 12.99 14.79", "Ru 3.16 1.54 14.82", "Ru 1.05 8.52 14.98", "Al 3.16 3.96 15.40", "Al 1.05 10.99 15.46", "Ru -1.05 15.46 15.51", "Ru 3.16 6.58 15.95", "Al 1.05 2.11 16.12", "Ru 1.05 13.55 16.14", "Al -1.05 9.12 16.33", "Ru 1.05 4.58 16.74", "Al 3.16 0.10 16.88", "Ru -1.05 11.57 16.90", "Al 1.05 7.13 17.27", "Ru 3.16 2.62 17.54", "Al -1.05 14.07 17.61", "Ru 1.05 9.63 17.74", "Al 3.16 5.13 18.12", "Ru 1.05 0.68 18.26", "Al 1.05 12.13 18.32", "Ru 3.16 7.68 18.61", "Al 1.05 3.19 18.91", "Ru 1.05 14.65 19.00", "Al -1.05 10.19 19.12", "Ru 1.05 5.71 19.47", "Al 3.16 1.22 19.67", "Ru -1.05 12.69 19.71", "Al 1.05 8.20 19.99", "Ru 3.16 3.74 20.30", "Al -1.05 15.21 20.40", "Ru 1.05 10.72 20.49", "Al 3.16 6.27 20.83", "Ru 1.05 1.78 21.07", "Al 1.05 13.26 21.09", "Ru -1.05 8.76 21.33", "Al 1.05 4.31 21.64", "Ru 1.05 15.77 21.83", "Al -1.05 11.31 21.84", "Ru 1.05 6.78 22.30", "Al 3.16 2.31 22.48", "Ru -1.05 13.80 22.52", "Al 1.05 9.28 22.64", "Ru 3.16 4.89 23.01", "Ru 1.05 11.86 23.18", "Al 1.05 0.44 23.27", "Al 3.16 7.31 23.69", "Ru 1.05 2.92 23.79", "Al 1.05 14.32 23.89", "Ru -1.05 9.81 23.93", "Al 1.05 5.44 24.61", "Al -1.05 12.37 24.66", "Ru 3.16 1.00 24.96", "Al 3.16 3.53 25.02", "Al 1.05 10.45 25.08", "Ru 1.05 7.96 25.21", "Ru -1.05 14.80 25.24"]}, "notes_on_the_results": {"doubts": ["In r²SCAN, PBEsol and RPBE the cleaved cell is spin-polarised."]}, "run_times": ["search for the boundary's low forms, on the learned potential NEP89 (in LAMMPS) and the learned potential PET-MAD, 4 runs: 1,334 to 1,847 s each on 16 vCPUs (AMD EPYC).", "r²SCAN relaxation of the bulk, in our DFT code (2 atoms): 21 s on 16 vCPUs (AMD EPYC).", "r²SCAN relaxation of one form of the boundary, with single points of it and of the perfect crystal, in our DFT code, 5 runs (128 atoms): 405 to 673 s each on 16 vCPUs (AMD EPYC, Intel Xeon).", "r²SCAN single points of the bicrystal and the perfect crystal, in our DFT code (128 atoms): 1,532 s on 32 vCPUs (Intel Xeon).", "search for the weakest cut, on the learned potential PET-MAD (128 atoms): 111 s on 16 vCPUs (AMD EPYC).", "r²SCAN relaxation and single point of the cleaved cell, in our DFT code, 2 runs (128 atoms): 7,018 to 8,831 s each on 32 vCPUs (AMD EPYC, Intel Xeon).", "PBEsol relaxation of the bulk, in our DFT code (2 atoms): 11 s on 16 vCPUs (AMD EPYC).", "PBEsol single points of the bicrystal and the perfect crystal, in our DFT code (128 atoms): 813 s on 16 vCPUs (AMD EPYC).", "PBEsol single point of the cleaved cell, in our DFT code (128 atoms): 139 s on one H100.", "RPBE relaxation of the bulk, in our DFT code (2 atoms): 16 s on 16 vCPUs (AMD EPYC).", "RPBE single points of the bicrystal and the perfect crystal, in our DFT code (128 atoms): 1,035 s on 16 vCPUs (Intel Xeon).", "RPBE single point of the cleaved cell, in our DFT code (128 atoms): 62 s on one H100.", "search for the perfect crystal's weakest flat cut, on the learned potential PET-MAD (72 atoms): 47 s on 8 vCPUs (AMD EPYC).", "r²SCAN relaxation and single point of the cleaved cell, in our DFT code (72 atoms): 8,221 s on 16 vCPUs (Intel Xeon)."]}